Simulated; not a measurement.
{"title": "Electromigration through the bulk of RhAl: activation energies and diffusion coefficients", "crystal": {"formula": "RhAl", "structure": "CsCl type", "space group": "Pm-3m (221)", "r²SCAN conventional cell's edges in Å, and its angles": [2.978, 2.978, 2.978, 90.0, 90.0, 90.0]}, "method": "Plane-wave PAW DFT in our DFT code, in a periodic cell of 108 sites, at the perfect crystal's lattice at 0 K, with no spin–orbit coupling or zero-point energy. The learned potential PET-MAD proposed the starting structures, and gives none of the values. Structures and vibrations are r²SCAN's, without spin, with 0.25 eV of Gaussian smearing and k-points about 0.25 Å⁻¹ apart. Energies are single points on an interpolated mesh that is three times as fine, extrapolated from 0.15 eV of smearing to none, each with a search for lower electronic and magnetic states at 0.35 Å⁻¹. PBEsol and RPBE take those structures, scaled to their own volumes of the crystal. The smooth cutoff's middle is 450 eV in r²SCAN and 360 eV in the others. Each energy is corrected to zero pressure, by r²SCAN's stress and bulk modulus. Saddles are from climbing-image elastic bands, and each carrier counts only the lowest routes that were found.", "lab_check": "This method missed its lab check. The main method differed from the measured values of 12 energies of vacancies' formation and migration by 12% on average; 5 elements' activation energies of self-diffusion by 3% on average; 5 elements' diffusion coefficients at high temperatures by a factor of 6.9 on average (all too low); 7 tracers' activation energies in compounds by 27% on average (5 too high); and 4 tracers' diffusion coefficients in compounds by a factor of 110 on average (all too low). Those are in Al, Co, Cu, Mo, MoSi2, Ni2Si, Ni3Al, NiAl, TiAl and W, and we found no firm value for Ru, Rh or Ir. Only the compounds' tracers were outside our limits. Compounds were taken as exactly stoichiometric, though a slight excess of one element can move their energies by more than these misses.", "our_tests": "In r²SCAN, in five or six crystals of high symmetry, cells of over twice the size moved 24 single defects' formation energies by 2% on average (0.13 eV at most), and 10 vacancies' barriers by 2% (0.08 eV). One of those cells' 9 searches for an interstitial missed its lowest form, by 0.2 eV. Denser k-points moved such energies by under 1% on average, and prefactors by up to threefold. A second search, on another potential, repeated 20 of 20 defects' barriers, and VASP's single points differed on 13 by under 1% on average (0.04 eV at most). A search can still miss a lower form or route. ", "about": "A current moves atoms by biasing their diffusion, and this gives that diffusion through the bulk, from the listed carriers alone. Their walks' count of parallel paths can be threefold off. A narrow line's surfaces and boundaries are usually faster. An activation energy is the slope of an Arrhenius plot at 300 °C, and includes the carrier's formation. An element's D is its drift speed under a unit force on its atoms, times kT. It counts only net transport. Cycles that swap like atoms add nothing to it, so a tracer can diffuse many times faster, with a lower activation energy. The faster element's drift first changes the composition, while a void needs whole formula units to leave, whose D is that with the composition kept. The divacancy has one vacancy of each element, and an antisite's vacancy is on the sites that the antisite has joined. Defects are dilute and in equilibrium, which a real film may be far from at 400 °C or less. All methods take their entropies from r²SCAN's classical harmonic vibrations, with any under 1.0 THz raised to that, and with an even thermal expansion to first order. Electrons' and spins' entropies are left out. A compound's formation energies are effective ones: the slope of the Arrhenius plot of a defect's number at 300 °C, at a fixed composition, which is about zero for the defect that holds an excess. An excess of either element is held in solution, though a real crystal may shed it as another phase. The temperatures stand for a working chip, an accelerated test and the hottest step in making its wiring, at zero pressure. The current's force isn't calculated here.", "by composition": {"stoichiometric": {"in any direction": {"each carrier's activation energy at its limiting saddle, eV": {"Al vacancy": {"r²SCAN": 3.05, "PBEsol": 3.07, "RPBE": 2.7}, "Rh vacancy": {"r²SCAN": 4.42, "PBEsol": 4.45, "RPBE": 3.92}, "Al antisite with a vacancy": {"r²SCAN": 7.39, "PBEsol": 7.42, "RPBE": 6.59}, "Rh antisite with a vacancy": {"r²SCAN": 5.66, "PBEsol": 5.42, "RPBE": 5.06}, "divacancy": {"r²SCAN": 3.98, "PBEsol": 4.0, "RPBE": 3.51}, "Al interstitial": {"r²SCAN": 8.23, "PBEsol": 8.07, "RPBE": 7.35}, "Rh interstitial": {"r²SCAN": 7.86, "PBEsol": 7.59, "RPBE": 7.0}}, "Al": {"set mainly, in r²SCAN at 300 °C, by the": "Al vacancy", "activation energy, eV": {"r²SCAN": 3.05, "PBEsol": 3.07, "RPBE": 2.7, "spread": "0.37 eV, or 12% of their mean size"}, "r²SCAN prefactor, cm²/s": 0.004, "r²SCAN activation volume, in atoms' volumes": 1.12, "log10 of D, in cm²/s": {"100 °C": {"r²SCAN": -43.6, "PBEsol": -43.8, "RPBE": -38.9, "spread": 4.9}, "300 °C": {"r²SCAN": -29.2, "PBEsol": -29.4, "RPBE": -26.2, "spread": 3.2}, "400 °C": {"r²SCAN": -25.2, "PBEsol": -25.4, "RPBE": -22.6, "spread": 2.8}}}, "Rh": {"set mainly, in r²SCAN at 300 °C, by the": "divacancy", "activation energy, eV": {"r²SCAN": 3.98, "PBEsol": 4.0, "RPBE": 3.51, "spread": "0.49 eV, or 13% of their mean size"}, "r²SCAN prefactor, cm²/s": 0.007, "r²SCAN activation volume, in atoms' volumes": 1.33, "log10 of D, in cm²/s": {"100 °C": {"r²SCAN": -56.0, "PBEsol": -56.2, "RPBE": -49.6, "spread": 6.6}, "300 °C": {"r²SCAN": -37.2, "PBEsol": -37.4, "RPBE": -33.1, "spread": 4.3}, "400 °C": {"r²SCAN": -32.0, "PBEsol": -32.1, "RPBE": -28.5, "spread": 3.6}}}, "whole formula units": {"set mainly, in r²SCAN at 300 °C, by the": "divacancy", "activation energy, eV": {"r²SCAN": 3.98, "PBEsol": 4.0, "RPBE": 3.51, "spread": "0.49 eV, or 13% of their mean size"}, "r²SCAN prefactor, cm²/s": 0.01, "r²SCAN activation volume, in atoms' volumes": 1.33, "log10 of D, in cm²/s": {"100 °C": {"r²SCAN": -55.7, "PBEsol": -55.9, "RPBE": -49.3, "spread": 6.6}, "300 °C": {"r²SCAN": -36.9, "PBEsol": -37.1, "RPBE": -32.8, "spread": 4.3}, "400 °C": {"r²SCAN": -31.7, "PBEsol": -31.8, "RPBE": -28.2, "spread": 3.6}}}}}, "0.2 at.% more Al": {"in any direction": {"each carrier's activation energy at its limiting saddle, eV": {"Al vacancy": {"r²SCAN": 3.89, "PBEsol": 4.0, "RPBE": 3.46}, "Rh vacancy": {"r²SCAN": 3.57, "PBEsol": 3.52, "RPBE": 3.16}, "Al antisite with a vacancy": {"r²SCAN": 4.86, "PBEsol": 4.62, "RPBE": 4.31}, "Rh antisite with a vacancy": {"r²SCAN": 8.19, "PBEsol": 8.22, "RPBE": 7.33}, "divacancy": {"r²SCAN": 3.98, "PBEsol": 4.0, "RPBE": 3.51}, "Al interstitial": {"r²SCAN": 7.38, "PBEsol": 7.13, "RPBE": 6.59}, "Rh interstitial": {"r²SCAN": 8.71, "PBEsol": 8.52, "RPBE": 7.76}}, "Al": {"set mainly, in r²SCAN at 300 °C, by the": "Al vacancy", "activation energy, eV": {"r²SCAN": 3.89, "PBEsol": 4.0, "RPBE": 3.46, "spread": "0.54 eV, or 14% of their mean size"}, "r²SCAN prefactor, cm²/s": 0.04, "r²SCAN activation volume, in atoms' volumes": 1.71, "log10 of D, in cm²/s": {"100 °C": {"r²SCAN": -54.0, "PBEsol": -55.4, "RPBE": -48.1, "spread": 7.3}, "300 °C": {"r²SCAN": -35.6, "PBEsol": -36.5, "RPBE": -31.8, "spread": 4.7}, "400 °C": {"r²SCAN": -30.5, "PBEsol": -31.3, "RPBE": -27.3, "spread": 4.0}}}, "Rh": {"set mainly, in r²SCAN at 300 °C, by the": "Rh vacancy", "activation energy, eV": {"r²SCAN": 3.57, "PBEsol": 3.52, "RPBE": 3.16, "spread": "0.42 eV, or 12% of their mean size"}, "r²SCAN prefactor, cm²/s": 0.005, "r²SCAN activation volume, in atoms' volumes": 0.49, "log10 of D, in cm²/s": {"100 °C": {"r²SCAN": -50.5, "PBEsol": -49.8, "RPBE": -44.9, "spread": 5.6}, "300 °C": {"r²SCAN": -33.7, "PBEsol": -33.2, "RPBE": -30.0, "spread": 3.7}, "400 °C": {"r²SCAN": -29.0, "PBEsol": -28.6, "RPBE": -25.9, "spread": 3.1}}}, "whole formula units": {"set mainly, in r²SCAN at 300 °C, by the": "Al vacancy", "activation energy, eV": {"r²SCAN": 3.89, "PBEsol": 4.0, "RPBE": 3.46, "spread": "0.54 eV, or 14% of their mean size"}, "r²SCAN prefactor, cm²/s": 0.07, "r²SCAN activation volume, in atoms' volumes": 1.7, "log10 of D, in cm²/s": {"100 °C": {"r²SCAN": -53.7, "PBEsol": -55.1, "RPBE": -47.8, "spread": 7.3}, "300 °C": {"r²SCAN": -35.3, "PBEsol": -36.2, "RPBE": -31.5, "spread": 4.7}, "400 °C": {"r²SCAN": -30.3, "PBEsol": -31.0, "RPBE": -27.0, "spread": 4.0}}}}}, "0.2 at.% more Rh": {"in any direction": {"each carrier's activation energy at its limiting saddle, eV": {"Al vacancy": {"r²SCAN": 2.2, "PBEsol": 2.11, "RPBE": 1.94}, "Rh vacancy": {"r²SCAN": 5.26, "PBEsol": 5.41, "RPBE": 4.68}, "Al antisite with a vacancy": {"r²SCAN": 9.91, "PBEsol": 10.3, "RPBE": 8.87}, "Rh antisite with a vacancy": {"r²SCAN": 3.13, "PBEsol": 2.54, "RPBE": 2.78}, "divacancy": {"r²SCAN": 3.98, "PBEsol": 4.0, "RPBE": 3.51}, "Al interstitial": {"r²SCAN": 9.07, "PBEsol": 9.03, "RPBE": 8.11}, "Rh interstitial": {"r²SCAN": 7.02, "PBEsol": 6.63, "RPBE": 6.24}}, "Al": {"set mainly, in r²SCAN at 300 °C, by the": "Al vacancy", "activation energy, eV": {"r²SCAN": 2.2, "PBEsol": 2.11, "RPBE": 1.94, "spread": "0.26 eV, or 13% of their mean size"}, "r²SCAN prefactor, cm²/s": 0.0004, "r²SCAN activation volume, in atoms' volumes": 0.51, "log10 of D, in cm²/s": {"100 °C": {"r²SCAN": -33.2, "PBEsol": -32.2, "RPBE": -29.6, "spread": 3.6}, "300 °C": {"r²SCAN": -22.8, "PBEsol": -22.2, "RPBE": -20.5, "spread": 2.3}, "400 °C": {"r²SCAN": -19.9, "PBEsol": -19.5, "RPBE": -17.9, "spread": 2.0}}}, "Rh": {"set mainly, in r²SCAN at 300 °C, by the": "Rh antisite with a vacancy", "activation energy, eV": {"r²SCAN": 3.13, "PBEsol": 2.54, "RPBE": 2.78, "spread": "0.59 eV, or 21% of their mean size"}, "r²SCAN prefactor, cm²/s": 0.002, "r²SCAN activation volume, in atoms' volumes": -0.36, "log10 of D, in cm²/s": {"100 °C": {"r²SCAN": -45.1, "PBEsol": -38.2, "RPBE": -40.4, "spread": 6.9}, "300 °C": {"r²SCAN": -30.3, "PBEsol": -26.0, "RPBE": -27.3, "spread": 4.3}, "400 °C": {"r²SCAN": -26.2, "PBEsol": -22.7, "RPBE": -23.6, "spread": 3.5}}}, "whole formula units": {"set mainly, in r²SCAN at 300 °C, by the": "Rh antisite with a vacancy", "activation energy, eV": {"r²SCAN": 3.13, "PBEsol": 2.54, "RPBE": 2.78, "spread": "0.59 eV, or 21% of their mean size"}, "r²SCAN prefactor, cm²/s": 0.003, "r²SCAN activation volume, in atoms' volumes": -0.36, "log10 of D, in cm²/s": {"100 °C": {"r²SCAN": -44.8, "PBEsol": -37.9, "RPBE": -40.1, "spread": 6.9}, "300 °C": {"r²SCAN": -30.0, "PBEsol": -25.7, "RPBE": -27.0, "spread": 4.3}, "400 °C": {"r²SCAN": -25.9, "PBEsol": -22.4, "RPBE": -23.3, "spread": 3.5}}}}}}, "for reference, copper, calculated alike": {"set mainly, in r²SCAN at 300 °C, by the": "Cu vacancy", "activation energy, eV": {"r²SCAN": 1.96, "PBEsol": 2.07, "RPBE": 1.68, "spread": "0.39 eV, or 20% of their mean size"}, "r²SCAN prefactor, cm²/s": 0.05, "r²SCAN activation volume, in atoms' volumes": 0.83, "log10 of D, in cm²/s": {"100 °C": {"r²SCAN": -27.8, "PBEsol": -29.3, "RPBE": -24.1, "spread": 5.2}, "300 °C": {"r²SCAN": -18.6, "PBEsol": -19.5, "RPBE": -16.1, "spread": 3.4}, "400 °C": {"r²SCAN": -16.0, "PBEsol": -16.8, "RPBE": -13.9, "spread": 2.9}}}, "doubts": ["Some of these results are doubtful; see the notes after them."], "notes_on_the_results": {"doubts": ["For the Al interstitial: In crystals of this type an interstitial's barrier can depend strongly on the cell's size and shape.", "For the Rh interstitial: In crystals of this type an interstitial's barrier can depend strongly on the cell's size and shape."]}}